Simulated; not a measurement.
{"material": "I4mm BaSrTi₂O₆(100) [perovskite (110)] on Fm-3m Rb₂S(110)", "family": "junctions of semiconductors and insulators", "design": {"substrate": "Rb2S", "film": "BaSrTi2O6", "fit": 1}, "method": "One abrupt interface between two stoichiometric slabs in vacuum, at 0 K, with the film strained to the substrate. Indices are on the axes of each space group's standard setting. Each crystal was relaxed beforehand in r²SCAN+rVV10 in VASP. The learned potential PET-MAD ranked its faces and endings, and with D3 chose the arrangement, and but for magnetic metals and some other magnets set the film's thinning and inner displacements and each slab's far face, which DFT holds as they are. r²SCAN+rVV10 in our DFT code (PAW, 480 eV, dipole correction) relaxed up to 6 Å on each side of the interface, and the same atoms of each slab alone, for up to three pairs of endings. The values are those of the pair with the highest work of separation less the cost of its two cuts, which is the potential's less what the bare slabs gain in DFT. Band edges are those of the unstrained bulk crystals in HSE06, plus any spin–orbit shift from r²SCAN in VASP, lined up by the atoms' potentials in each slab's middle, and followed to the interface along any field there.", "check_against_measurements": {"summary": "The valence offsets were compared with published measurements on 103 pairs, whatever face was measured, and the conduction offsets on 40, many of them derived from measured gaps. They were 0.91 and 0.93 eV off (root mean square). Half of the valence offsets were within 0.38 eV, but 19 missed by over 1 eV, and the worst by 3.9 eV. Sorted afterwards, those with a face that is said to be made neutral by a partly filled plane, or with a warning of a field, did no better than predicting no change, and those with a gap of over 6 eV were about 1.2 eV off. The work and the dipole are unchecked. About a fifth of the library was added after this comparison: most of its magnets, ordered alloys and semimetals, every crystal of over 24 atoms, and those with Pr, Nd or a noble gas.", "properties": {"valence offset": {"bar": "missed, with a mean error in a change of 0.92 eV, against a bar of 0.35 and 1.76 for predicting no change", "least_change_taken_as_resolved": "0.95 eV"}, "conduction offset": {"bar": "missed, with a mean error in a change of 0.70 eV, against a bar of 0.35 and 1.42 for predicting no change", "least_change_taken_as_resolved": "0.95 eV"}}}, "known_limit": "Our DFT code often warns that a k-mesh, which is shifted off Γ, lacks the crystal's symmetry. For 107 bulk crystals with that warning, the HSE06 gaps were within 0.1 eV of VASP's. Its effect on the slabs is untested.", "warnings": ["BaSrTi₂O₆ is a small ordered cell, which stands for a crystal whose mixed atoms are usually disordered. Its gap and band edges may differ from a random one's by a few tenths of an eV.", "Nothing tests how far the two crystals would react in time, or whether this interface could be grown. Other faces, endings or oxygen contents can give very different values."], "caution": "Some of these results are doubtful; see the notes after them.", "substrate": {"formula": "Rb2S", "space_group": "Fm-3m", "lattice_lengths_A": [7.717, 7.717, 7.717], "face": "(110)", "cells_in_the_ending": 1, "outer_planes_before_relaxing": "Rb₂S, Rb₂S at 2.7 Å", "on_the_relaxed_bare_face": "each element's outermost atom lies at a depth of 0.0 Å for Rb and 0.2 Å for S", "hse06_gap_eV": 2.96, "r2scan_rvv10_gap_without_spin_orbit_coupling_eV": 2.27, "spin_orbit_coupling_included": true, "bare_ionisation_energy_eV": 4.08, "bare_electron_affinity_eV": 1.12}, "film": {"formula": "BaSrTi2O6", "space_group": "I4mm", "lattice_lengths_A": [5.577, 5.577, 7.928], "face": "(100)", "cells_in_the_ending": 1, "outer_planes_before_relaxing": "O₂, BaSrTi₂O₂ at 1.4 Å, O₄ at 2.8 Å (the cut goes through a plane of O₄, and leaves it partly filled, with O₂)", "on_the_relaxed_bare_face": "each element's outermost atom lies at a depth of 0.0 Å for O, 0.9 Å for Ba, 1.2 Å for Ti and 1.2 Å for Sr", "note": "The lattice lengths are the unstrained crystal's, and the bare levels the strained film's.", "hse06_gap_eV": 3.31, "r2scan_rvv10_gap_without_spin_orbit_coupling_eV": 2.23, "spin_orbit_coupling_included": true, "bare_ionisation_energy_eV": 7.15, "bare_electron_affinity_eV": 3.84}, "fit": "1 cell of BaSrTi₂O₆(100) on 1 of Rb₂S(110), with [010] along [1-10], in 42.1 Å² and 91 atoms; the film is strained by −2.2% and −2.7% in the plane and +1.5% along its normal", "values": {"valence_offset_eV": -1.13, "conduction_offset_eV": -0.79, "work_of_separation_J_per_m2": 0.58, "shortest_distance_across_A": 2.72, "interface_dipole_eV": 1.93, "alignment": "staggered (type II), with the lower conduction edge in BaSrTi₂O₆ and the higher valence edge in Rb₂S"}, "standard_errors": {}, "definitions": {"valence_offset_eV": "The film's valence edge less the substrate's.", "conduction_offset_eV": "The film's conduction edge less the substrate's.", "work_of_separation_J_per_m2": "The energy to part the interface into two relaxed slabs, with the film still strained.", "shortest_distance_across_A": "The shortest distance between an atom of the substrate and one of the film.", "interface_dipole_eV": "How far joining raises the film's levels against the substrate's, from where a common vacuum level puts them."}, "search": ["the learned potential PET-MAD, with D3's dispersion, relaxed 32 placings, and has a work of separation of 0.68 J/m² for this one", "Rb₂S ends, before relaxing and in one cell of its face, in Rb₂S, Rb₂S at 2.7 Å", "BaSrTi₂O₆ ends, before relaxing and in one cell of its face, in O₂, BaSrTi₂O₂ at 1.4 Å, O₄ at 2.8 Å (the cut goes through a plane of O₄, and leaves it partly filled, with O₂)", "BaSrTi₂O₆'s indices are on its ordered cell's axes, and its (100) is the (110) face of its parent perovskite"], "other_endings": [], "bonding": "shortest distance across 2.72 Å (O–Rb, the film's atom first); contacts within 1.17 times their covalent radii and 0.7 Å of both atoms' shortest: O–Rb 11.9 per nm² at 2.72–3.24 Å, Ti–S 2.4 per nm² at 2.95 Å, Ba–S 2.4 per nm² at 3.36 Å, Ba–Rb 2.4 per nm² at 3.40 Å, Sr–S 2.4 per nm² at 3.44 Å", "structure": {"cell_A": [[5.457, 0.0, 0.0], [0.0, 7.717, 0.0], [0.0, 0.0, 50.4]], "symbols": "Rb Rb S Rb Rb S Rb Rb S Rb Rb S Rb Rb S Rb Rb S Rb Rb S O O Ba Sr Ti Ti O O O O O O Ba Sr Ti Ti O O O O O O Ba Sr Ti Ti O O O O O O Ba Sr Ti Ti O O O O O O Ba Sr Ti Ti O O O O O O Ba Sr Ti Ti O O O O O O Ba Sr Ti Ti O O O O", "substrate_atoms": 21, "positions_from_the_learned_potential_A": [[2.72, 1.82, 6.57], [2.72, 5.89, 6.57], [5.45, 7.71, 6.8], [5.45, 5.76, 9.4], [5.45, 1.95, 9.39], [2.72, 3.86, 9.25], [2.73, 1.93, 12.08], [2.73, 5.79, 12.08], [0.0, 0.0, 12.08], [0.0, 5.79, 14.8], [0.0, 1.93, 14.8], [2.73, 3.86, 14.8], [2.73, 1.93, 17.53], [2.73, 5.79, 17.53], [0.0, 0.0, 17.53], [0.01, 5.78, 20.37], [0.01, 1.91, 20.32], [2.73, 3.86, 20.14], [2.66, 1.98, 22.79], [2.65, 5.63, 22.91], [0.37, 0.0, 23.23], [0.16, 7.65, 43.83], [3.24, 4.09, 43.83], [4.43, 2.01, 42.95], [4.43, 5.87, 42.6], [1.95, 3.95, 42.64], [1.45, 0.07, 42.64], [1.7, 2.01, 42.86], [1.71, 5.87, 42.62], [2.98, 3.84, 41.15], [0.21, 3.92, 41.4], [0.43, 0.17, 41.15], [3.2, 0.12, 41.4], [1.7, 5.86, 39.84], [1.71, 2.0, 39.82], [4.38, 0.09, 39.89], [4.49, 3.9, 39.88], [4.43, 5.87, 39.91], [4.44, 2.01, 39.83], [0.35, 0.09, 38.45], [3.07, 0.09, 38.45], [3.07, 3.94, 38.45], [0.34, 3.95, 38.45], [4.44, 1.99, 37.04], [4.44, 5.85, 37.04], [1.71, 3.91, 37.04], [1.71, 0.05, 37.04], [1.71, 2.02, 37.03], [1.71, 5.88, 37.04], [3.07, 3.94, 35.62], [0.34, 3.95, 35.62], [0.34, 0.08, 35.62], [3.07, 0.09, 35.62], [1.71, 5.85, 34.21], [1.71, 1.99, 34.21], [4.44, 0.05, 34.21], [4.44, 3.91, 34.21], [4.43, 5.88, 34.2], [4.44, 2.02, 34.21], [0.35, 0.09, 32.79], [3.07, 0.09, 32.79], [3.07, 3.94, 32.79], [0.34, 3.95, 32.79], [4.44, 1.99, 31.37], [4.44, 5.85, 31.37], [1.71, 3.91, 31.37], [1.71, 0.05, 31.37], [1.71, 2.02, 31.37], [1.71, 5.88, 31.37], [3.05, 3.93, 29.91], [0.33, 3.96, 30.0], [0.37, 0.09, 29.93], [3.1, 0.07, 29.99], [1.72, 5.89, 28.57], [1.71, 1.95, 28.59], [4.46, 0.09, 28.51], [4.39, 3.92, 28.55], [4.46, 5.87, 28.51], [4.46, 2.02, 28.56], [0.27, 0.09, 27.05], [3.0, 0.15, 27.24], [3.27, 3.95, 26.98], [0.48, 3.85, 27.27], [4.56, 1.96, 25.62], [4.58, 5.92, 25.79], [1.55, 3.93, 25.83], [1.92, 0.05, 25.64], [1.86, 2.04, 25.59], [1.82, 5.83, 25.75], [0.36, 4.03, 24.48], [3.28, 7.67, 24.58]], "relaxed_positions_A": [[2.72, 1.82, 6.57], [2.72, 5.89, 6.57], [5.45, 7.71, 6.8], [5.45, 5.76, 9.4], [5.45, 1.95, 9.39], [2.72, 3.86, 9.25], [2.73, 1.93, 12.08], [2.73, 5.79, 12.08], [0.0, 0.0, 12.08], [0.0, 5.79, 14.8], [0.0, 1.93, 14.8], [2.73, 3.86, 14.8], [2.73, 1.93, 17.53], [2.73, 5.79, 17.53], [0.0, 0.0, 17.53], [0.01, 5.81, 20.33], [0.03, 1.94, 20.27], [2.75, 3.87, 20.15], [2.75, 1.91, 22.75], [2.61, 5.63, 22.9], [0.34, 0.03, 23.18], [0.16, 7.65, 43.85], [3.24, 4.08, 43.85], [4.43, 2.01, 42.97], [4.43, 5.87, 42.62], [1.95, 3.95, 42.66], [1.45, 0.07, 42.66], [1.7, 2.01, 42.88], [1.71, 5.87, 42.64], [2.97, 3.84, 41.17], [0.21, 3.92, 41.42], [0.43, 0.17, 41.17], [3.2, 0.11, 41.42], [1.7, 5.86, 39.86], [1.71, 2.0, 39.84], [4.38, 0.09, 39.91], [4.49, 3.9, 39.9], [4.43, 5.87, 39.93], [4.44, 2.01, 39.85], [0.34, 0.08, 38.47], [3.07, 0.09, 38.47], [3.07, 3.94, 38.47], [0.34, 3.94, 38.47], [4.43, 1.99, 37.06], [4.44, 5.84, 37.06], [1.71, 3.9, 37.06], [1.71, 0.04, 37.06], [1.7, 2.02, 37.05], [1.71, 5.88, 37.06], [3.07, 3.94, 35.64], [0.34, 3.95, 35.64], [0.34, 0.08, 35.64], [3.07, 0.09, 35.64], [1.71, 5.85, 34.22], [1.71, 1.98, 34.22], [4.44, 0.05, 34.23], [4.44, 3.9, 34.23], [4.43, 5.88, 34.22], [4.44, 2.02, 34.23], [0.34, 0.08, 32.81], [3.07, 0.09, 32.81], [3.07, 3.94, 32.81], [0.34, 3.94, 32.81], [4.43, 1.99, 31.39], [4.44, 5.84, 31.39], [1.71, 3.9, 31.39], [1.71, 0.04, 31.39], [1.7, 2.02, 31.39], [1.71, 5.88, 31.39], [3.05, 3.93, 29.93], [0.33, 3.96, 30.02], [0.37, 0.09, 29.96], [3.09, 0.06, 30.02], [1.72, 5.88, 28.58], [1.72, 1.96, 28.6], [4.46, 0.09, 28.54], [4.39, 3.92, 28.57], [4.46, 5.86, 28.53], [4.45, 2.01, 28.59], [0.27, 0.09, 27.07], [3.0, 0.15, 27.27], [3.26, 3.94, 27.02], [0.48, 3.84, 27.29], [4.55, 1.95, 25.63], [4.57, 5.92, 25.81], [1.54, 3.92, 25.85], [1.91, 0.06, 25.67], [1.85, 2.04, 25.61], [1.81, 5.83, 25.78], [0.31, 4.04, 24.54], [3.26, 7.64, 24.61]], "largest_force_eV_per_A": 0.076}, "notes_on_the_results": {"warnings": ["BaSrTi₂O₆'s bare levels, and so the dipole, are those of its partly filled plane, and may be far from a real surface's. So may the line-up, where the crystals hardly bond."]}, "run_times": ["structure search with the learned potential PET-MAD and D3 (91 atoms): 356 s on 16 vCPUs (AMD EPYC).", "r²SCAN+rVV10 potentials and edges of a bulk crystal in our DFT code, 2 runs (3 to 10 atoms): 4 to 10 s each on 16 vCPUs (AMD EPYC).", "HSE06 band edges of a bulk crystal in our DFT code, 2 runs (3 to 10 atoms): 5 to 11 s each on 16 vCPUs (AMD EPYC).", "r²SCAN+rVV10 relaxation of a slab in our DFT code, 3 runs (21 to 91 atoms): 26 to 201 s each on 16 vCPUs (AMD EPYC).", "r²SCAN+rVV10 single point of a slab in our DFT code, 3 runs (21 to 91 atoms): 10 to 88 s each on 16 vCPUs (AMD EPYC)."]}